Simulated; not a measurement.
{"property": "energy of slip along a plane", "host": "CdS", "host_structure": "wurtzite", "slip": "slip by 1/3[1 -1 0 0] on (0 0 0 1), in the glide set", "condition": "+2% of biaxial strain", "series": ["The slip by 1/3[1 -1 0 0] on (0 0 0 1), in the glide set in wurtzite CdS, by biaxial strain"], "definition": "It's the generalised stacking-fault energy: the excess over the perfect crystal, for each unit of area, as the crystal above a plane slips on that below. Its highest value is the unstable fault energy, and isn't a dislocation's Peierls barrier. On the straight path the atoms and the cell relax only along the normal. No atom relaxes along the vector, and the plane keeps its smallest cell, so a lower route may exist. Where the plane has unlike gaps between its layers of atoms, the curve is for one of them, which the structure shows. The strain lies in the fault's plane, and the crystal is free along the normal.", "method": "r²SCAN, with plane waves and PAW, in a leaning periodic cell of 12 atoms with no vacuum, and one slip plane in its 20 Å. The learned potential PET-MAD mapped 99 shifts, up to 0.8 Å to either side of the straight path, in the unstrained neutral crystal. It found no route over 4% lower, and r²SCAN's top fell by under 2% when it was shaken and freed sideways. The plane waves faded out smoothly about a cutoff of 390 eV, with Gaussian smearing of 0.05 eV, and energies are taken to zero width. It was relaxed on 6×6×1 k-points, and its energy is on 11×11×1. The DFT code's search for lower electronic states ran on each final structure, and included magnetic ones. HSE06, PBEsol and LDA repeated the highest points and the end as single points on r²SCAN's structures, at 300, 300 and 300 eV. The structures were scaled by 0.991 for PBEsol and 0.979 for LDA, which brings the pure host to that functional's own volume. HSE06 took the coarser mesh, and its energies add r²SCAN's change from that to the finer one. There is no spin–orbit coupling, and no vibration or temperature. Neighbours are listed out to 3.10 Å, or to 1.22 times the nearest one's distance if that is more.", "known_errors": "The energy of slip hasn't been checked against measurements. Cells half as long again moved six curves' tops by 0.3% on average. A search on a wider grid, with about four times the points, found no lower unbroken path for any of 20 curves drawn at random. The effect of strain or of carriers hasn't been checked against measurements.", "geometry_r2SCAN": {"vector_in_the_printed_cells_ang": [0.0, 2.452, 0.0], "its_length_ang": 2.452, "gap_between_the_atomic_planes_ang": 0.755}, "straight_path": {"highest_energy_mJ_per_m2": {"r2SCAN": 584, "HSE06": 555, "PBEsol": 596, "LDA": 663}, "its_share_of_the_vector": 0.5, "steepest_slope_r2SCAN_GPa": 7.86, "curve_r2SCAN": {"share_of_the_vector": [0.1, 0.2, 0.3, 0.4, 0.5, 0.6, 0.7, 0.8, 0.9, 1.0], "energy_mJ_per_m2": [106, 295, 453, 550, 584, 554, 461, 307, 124], "restoring_stress_GPa": [7.16, 7.47, 5.28, 2.65, 0.07, -2.49, -5.09, -7.27, -6.98, 0.0], "expansion_along_the_normal_ang": [0.06, 0.18, 0.28, 0.35, 0.37, 0.35, 0.29, 0.19, 0.08, 0.02], "gap_on_the_mesh_eV": [2.05, 1.89, 1.75, 1.65, 1.61, 1.64, 1.72, 1.84, 1.97, 1.99], "shortest_distance_across_the_plane_ang": ["S–Cd 2.48", "S–Cd 2.44", "S–Cd 2.42", "S–Cd 2.41", "S–Cd 2.40", "S–Cd 2.41", "S–Cd 2.42", "S–Cd 2.44", "S–Cd 2.48", "S–Cd 2.57"]}, "at_the_highest_point_r2SCAN": {"on_the_coarser_mesh_mJ_per_m2": 584, "nearest_inequivalent_atoms": [{"element": "S", "height_ang": -3.87, "neighbours_ang": "1 Cd at 2.544, 3 Cd at 2.571", "bader_charge_e": -0.94}, {"element": "Cd", "height_ang": -3.1, "neighbours_ang": "1 S at 2.535, 3 S at 2.571", "bader_charge_e": 0.96}, {"element": "S", "height_ang": -0.56, "neighbours_ang": "2 Cd at 2.405, 1 Cd at 2.535", "bader_charge_e": -0.94}, {"element": "Cd", "height_ang": 0.56, "neighbours_ang": "2 S at 2.405, 1 S at 2.528", "bader_charge_e": 0.92}, {"element": "S", "height_ang": 3.09, "neighbours_ang": "1 Cd at 2.528, 3 Cd at 2.574", "bader_charge_e": -0.94}, {"element": "Cd", "height_ang": 3.88, "neighbours_ang": "1 S at 2.544, 3 S at 2.574", "bader_charge_e": 0.95}], "cell_ang": [[4.247, 0.0, 0.0], [2.124, 3.678, 0.0], [0.0, 1.226, 20.269]], "atoms_ang": ["Cd 2.124 1.226 0.226", "S 2.124 1.226 2.769", "Cd 4.247 2.452 3.541", "S 4.247 2.452 6.077", "Cd 2.124 2.452 7.205", "S 2.124 2.452 9.732", "Cd 4.247 3.678 10.517", "S 4.247 3.678 13.060", "Cd 2.124 2.452 13.842", "S 2.124 2.452 16.386", "Cd 4.247 3.678 17.168", "S 4.247 3.678 19.712"]}}, "perfect_crystal_r2SCAN": {"space_group": "P6_3mc (186)", "unstrained_cell_to_which_the_indices_refer": {"a_ang": 4.164, "b_ang": 4.164, "c_ang": 6.765, "alpha": 90.0, "beta": 90.0, "gamma": 120.0}, "bulk_modulus_at_fixed_shape_and_sites_GPa": 60, "unstrained_gap_eV": 1.64, "stress_xx_yy_zz_GPa_tension_positive": [1.8, 1.8, 0.0], "atoms": [{"element": "Cd", "neighbours_ang": "4 S at 2.565", "bader_charge_e": 0.95}, {"element": "S", "neighbours_ang": "4 Cd at 2.565", "bader_charge_e": -0.95}]}, "run_times": ["r²SCAN relaxation of the perfect crystal, in the DFT code (4 atoms): 13 s on 8 vCPUs (AMD EPYC).", "a search of paths of slip on the learned potential PET-MAD (8 atoms): 21 s on 16 vCPUs (AMD EPYC).", "r²SCAN single points of the perfect crystal, in the DFT code (12 atoms): 44 s on 8 vCPUs (AMD EPYC 9755).", "r²SCAN relaxations and single points along a slip, in the DFT code, 2 runs (12 atoms): 70 to 275 s each on 16 vCPUs (AMD EPYC, Intel Xeon).", "HSE06 single points on r²SCAN's structures, in the DFT code (12 atoms): 153 s on 16 vCPUs (AMD EPYC).", "PBEsol search for the perfect crystal's volume, in the DFT code (4 atoms): 5 s on 8 vCPUs (AMD EPYC).", "PBEsol single points on r²SCAN's structures, in the DFT code (12 atoms): 20 s on 16 vCPUs (AMD EPYC).", "LDA search for the perfect crystal's volume, in the DFT code (4 atoms): 4 s on 8 vCPUs (AMD EPYC).", "LDA single points on r²SCAN's structures, in the DFT code (12 atoms): 19 s on 16 vCPUs (Intel Xeon)."]}